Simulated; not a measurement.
{"property": "binding of a point defect to a dislocation", "host": "Ir", "host_structure": "fcc", "dislocation": "1/2⟨110⟩ 60° dislocation", "burgers_vector": "1/2⟨110⟩, 2.71 Å long", "line": "⟨110⟩", "glide_plane": "{111}", "defect": "interstitial S", "series": ["Interstitials at the 1/2⟨110⟩ 60° dislocation in Ir, by defect", "Interstitial S at the dislocations of Ir, by dislocation", "Interstitial S at the 1/2⟨110⟩ 60° dislocation in fcc elements, by host"], "definition": "The defect's energy in the perfect crystal less that at its best place found at the core, each over the same cell without it, so that a positive value means attraction. The defect is defined by the atoms added and removed, and may take any shape.", "cell": "A periodic cell of 630 atoms, 8.1 Å long along the line, has two straight dislocations of opposite sign. Each lies 24 Å from the nearest other, and the cell was strained to cancel its mean normal stresses across the line, which leaves shear stresses of up to 2.5 GPa. Like dislocations repeat every 41 Å on a glide plane, which makes a split or spread core narrower than a lone one. One dislocation takes the defect.", "method": "Plane-wave PAW DFT in our DFT code, at 0 K, with no vibrations or spin–orbit coupling. Every run has a cutoff of 330 eV (the middle of its fade, and below the program's default for many elements), with our DFT code's larger frozen core for Ir, and Gaussian smearing of 0.25 eV. PBEsol relaxed the structures, at its own lattice. The values in r²SCAN and RPBE are single points on those, scaled to each one's own volume. Each supercell's energy follows our DFT code's search for lower electronic states, magnetic ones included. The reference is a perfect supercell of 243 atoms with the same length along the line. Forces are under 0.02 eV/Å, with the atoms over 11 Å across the line from the defect held, on a 1×1×2 k-mesh that is shifted by a quarter step. Half-shifted meshes of 2×2×8 and 3×3×8 in the two cells, run from the same moments with no new search, change PBEsol's binding by +0.09 eV, which is added to each method's value. They also decide between places within 0.08 eV.", "search": "At the core the learned potential PET-MAD made 72 relaxations, from unlike hollows and other places and from random leaps. DFT relaxed 3 structures: the lowest of those. The perfect crystal was searched likewise, with 1 in DFT.", "known_errors": "This kind of calculation narrowly missed its check against measurements. r²SCAN gave 9 of 13 bindings within a factor of 1.5 (median error 18%), while H in Al, N in Fe, O in Ta and Ag in Al were 36 to 70% too weak. Differences between like cases had 13 of 16 signs right, but a median error of 53%, where 50% was allowed. That covers only the hosts Al, Fe, Ni, Cu, Ag, Ta and W. In a test with embedded-atom potentials, this cell bound a vacancy 15% more strongly in Al and 26% more strongly in Cu than a cell over twice as wide. In 5 DFT repeats, a line at least half as long again changed the binding by 0.015 eV (3%) on average. In 11 random cases, a search twice as wide and from another seed changed none by over 0.03 eV (3%). On nine bindings in Al, Cu, Mo and W, eight of them in smaller cells, r²SCAN in VASP differed by 0.012 eV (2%) on average, and by at most 0.035 eV (9%). On 27 in Al, Nb and Ta it differed by 0.029 eV (4%) on average, and most for Fe, whose moments differed too: by 0.12 eV (14%) in Ta, and by 0.23 eV in Nb, where our DFT code found no binding. In 58 tests of r²SCAN, PBEsol and RPBE on small cells, these settings gave forces within 0.5% of those at 600 eV with the default cores.", "binding_energy_eV": {"PBEsol": 3.66, "r²SCAN": 3.77, "RPBE": 3.4}, "agreement": "All find attraction. They span 0.37 eV, or 10% of their mean size.", "by_place": {"about": "PBEsol's binding at each unlike place that it relaxed, on the relaxations' mesh, plus the finer meshes' change of the best place's binding. So the other rows can be 0.1 eV off.", "columns": ["x from the core's middle (Å)", "y", "the clean site's volume (% over the crystal's)", "nearest atoms", "binding (eV)"], "rows": [[-2.5, 2.0, 5.9, "6 Ir at 2.20–2.41 Å", 3.66], [-4.1, 1.4, 3.9, "5 Ir at 2.17–2.40 Å", 3.59], [-4.8, 2.1, 5.5, "6 Ir at 2.18–2.57 Å", 3.41]]}, "structures_in_PBEsol": {"about": "Of the main states. Atoms are given in Å from the guest, with z along the line, and at the core y normal to {111}. The crystal's nearest neighbours are 2.71 Å apart. An interstitial's clean site is the six nearest atoms of the clean cell. A Löwdin charge depends on its basis, and suits only a comparison of the two places.", "clean_core": {"atoms_unlike_the_crystal's_by_common_neighbour_analysis_in_2.71_ang_of_line": {"hcp": 7, "other": 3}}, "at_the_core": {"ang_from_the_core's_middle": 3.2, "side": "away from the extra half-plane (stretched)", "clean_site's_Voronoi_volume_percent_over_the_crystal's": 5.9, "nearest_atoms": "6 Ir at 2.20–2.41 Å", "host_atoms_that_moved_over_0.3_bonds": 0, "Lowdin_charge_e": 0.24, "moment_added_to_the_cell_muB": 0.0, "atoms": ["S 0.00 0.00 0.00", "Ir -1.52 -0.87 1.34", "Ir 2.07 -0.82 -0.04", "Ir 0.96 1.48 -1.37", "Ir -1.45 -0.86 -1.53", "Ir 0.94 1.47 1.51", "Ir -1.90 1.49 -0.01", "Ir -0.96 -3.07 -0.19", "Ir 1.88 -0.74 2.68", "Ir 1.85 -0.75 -2.78", "Ir 1.27 -3.01 1.12", "Ir -1.75 1.43 2.74", "Ir -1.75 1.46 -2.74", "Ir 1.25 -2.98 -1.56", "Ir -0.06 3.61 0.11", "Ir 3.42 1.48 0.15", "Ir -3.76 -0.66 -0.10"]}, "in_the_perfect_crystal": {"nearest_atoms": "6 Ir at 2.15–2.17 Å", "host_atoms_that_moved_over_0.3_bonds": 0, "Lowdin_charge_e": 0.48, "moment_added_to_the_cell_muB": 0.0, "atoms": ["S 0.00 0.00 0.00", "Ir -0.89 -1.26 -1.50", "Ir 0.89 1.26 1.51", "Ir -0.89 -1.26 1.50", "Ir 0.89 1.26 -1.50", "Ir -1.77 1.25 0.00", "Ir 1.77 -1.25 0.00", "Ir -1.58 1.12 -2.72", "Ir 1.58 -1.12 2.72", "Ir 1.59 -1.12 -2.72", "Ir -1.59 1.12 2.73", "Ir -3.18 -1.12 0.00", "Ir 3.18 1.12 0.00", "Ir 0.00 3.37 0.00", "Ir 0.00 -3.37 0.00"]}}, "run_times": ["PBEsol relaxation of the host alone in the dipole's cell, with a search for lower electronic states, in our DFT code (630 atoms): 256 s on one H200.", "a search of a defect's sites and shapes, with the learned potential PET-MAD, 2 runs (243 to 630 atoms): 324 to 880 s each on 16 vCPUs (AMD EPYC).", "PBEsol relaxation of the defect in the dipole's cell, with a search for lower electronic states, in our DFT code, 2 runs (631 atoms): 209 to 231 s each on one H100.", "PBEsol relaxation of the defect in the dipole's cell, with a search for lower electronic states, in our DFT code (631 atoms): 199 s on one H200.", "PBEsol single point of the host alone in the dipole's cell, on a finer mesh, in our DFT code, 2 runs (630 atoms): 245 to 369 s each on one H200.", "PBEsol single point of the defect in the dipole's cell, on a finer mesh, in our DFT code (631 atoms): 305 s on one H200.", "PBEsol single point of the defect in the dipole's cell, on a finer mesh, in our DFT code, which lacked memory, which ended unfinished: 546 s on 32 vCPUs (AMD EPYC).", "PBEsol single point of the defect in the dipole's cell, on a finer mesh, in our DFT code, 2 runs (631 atoms): 332 to 334 s each on one H100.", "r²SCAN single point of the defect in the dipole's cell, with a search for lower electronic states, in our DFT code (631 atoms): 315 s on one H200.", "r²SCAN single point of the host alone in the dipole's cell, with a search for lower electronic states, in our DFT code (630 atoms): 294 s on one H200.", "RPBE single point of the defect in the dipole's cell, with a search for lower electronic states, in our DFT code (631 atoms): 173 s on one H200.", "RPBE single point of the host alone in the dipole's cell, with a search for lower electronic states, in our DFT code (630 atoms): 198 s on one H200.", "PBEsol relaxation of the host alone in the perfect supercell, with a search for lower electronic states, in our DFT code (243 atoms): 751 s on 16 vCPUs (AMD EPYC).", "PBEsol relaxation of the defect in the perfect supercell, with a search for lower electronic states, in our DFT code (244 atoms): 987 s on 16 vCPUs (AMD EPYC).", "PBEsol single point of the host alone in the perfect supercell, on a finer mesh, in our DFT code (243 atoms): 41 s on one H200.", "PBEsol single point of the defect in the perfect supercell, on a finer mesh, in our DFT code (244 atoms): 36 s on one H200.", "r²SCAN single point of the defect in the perfect supercell, with a search for lower electronic states, in our DFT code (244 atoms): 1,310 s on 16 vCPUs (AMD EPYC).", "r²SCAN single point of the host alone in the perfect supercell, with a search for lower electronic states, in our DFT code (243 atoms): 1,219 s on 16 vCPUs (AMD EPYC).", "RPBE single point of the defect in the perfect supercell, with a search for lower electronic states, in our DFT code (244 atoms): 634 s on 16 vCPUs (AMD EPYC).", "RPBE single point of the host alone in the perfect supercell, with a search for lower electronic states, in our DFT code (243 atoms): 890 s on 16 vCPUs (AMD EPYC)."]}